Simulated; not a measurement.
{"formula": "Cs2AgLuF6", "space_group": "Fm-3m", "property": "electric field gradients and quadrupole couplings", "method": {"name": "r²SCAN", "program": "dft", "known_error": "In our tests on 74 crystals, 83 quadrupole couplings of various elements lay typically 10% from the measured ones, and within 25% four times in five, though small ones can be far off."}, "notes": ["The gradients are for atoms at rest. Vzz is the tensor's principal value of largest size.", "Spin–orbit coupling is left out, which can move the gradients at and beside Lu. In our tests it moved some heavy elements' by next to nothing, and Bi's in Bi₂Se₃ by over half.", "The remaining notes are on the crystal's structure and ground state.", "r²SCAN puts Cu's and Ag's filled d levels too high, so such a compound's gap is typically 1 to 2 eV too narrow, and can close."], "structure": {"cell": {"a": 9.154}, "sites": [["Cs", "8c", 0.25, 0.25, 0.25], ["Ag", "4a", 0, 0, 0], ["Lu", "4b", 0.5, 0.5, 0.5], ["F", "24e", 0.2676, 0, 0]], "relaxed_in": "r²SCAN", "starting_structure": "a guess, made by putting other elements into another crystal's structure, and relaxing or resizing it with learned potentials"}, "values": {"sites": {"Cs": {"Vzz_1e21_V_per_m2": 0.0}, "Ag": {"Vzz_1e21_V_per_m2": 0.0}, "Lu": {"Vzz_1e21_V_per_m2": 0.0}, "F": {"Vzz_1e21_V_per_m2": 3.33, "asymmetry": 0.0, "Vzz_axis": "along ⟨100⟩ (towards a neighbouring Lu)"}}}, "ground_state": {"method": "r²SCAN", "program": "dft", "energy_above_hull_meV_per_atom": 0, "magnetic_order": "none"}, "notes_on_the_results": {"notes": ["Among the atoms of F, Vzz lies along 3 different directions.", "By Löwdin's projections, F's p orbital along the axis of Vzz holds 1.85 electrons, and the two across it 1.88 each on average. These counts move charge from anions to cations, so they compare only between sites with like neighbours, and to about 0.03 electron. In our tests an imbalance of under 0.2 electron followed the gradient poorly."]}, "run_times": {"this_property": ["r²SCAN single point with electric field gradients (10 atoms, 6×6×6 k-mesh): 7 s on 4 vCPUs (Intel Xeon).", "r²SCAN single point (10 atoms, 6×6×6 k-mesh): 14 s on 4 vCPUs (Intel Xeon).", "Together these used 84 vCPU-seconds."]}}